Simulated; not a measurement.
{"series": "The cleavage of zinc-blende CdS", "what_changes": "the plane", "about": "These values are gathered from the members' own records, and the series may have further members that aren't given here. A pair of members is compared in the methods that have both. The methods disagree on it if two put it in opposite orders, each by more than any stated margin, and it's otherwise too close to tell if one is within that margin. Signs are counted likewise. A percentage is null where the mean size is within the margin. Agreement between methods doesn't show that they're right.", "quantities": [{"quantity": "the lowest relaxed work of separation, in J/m²", "methods_and_checks": ["The work of separation is the energy to part the crystal at a cut, per unit area, and so is the sum of the two new faces' energies. The rigid one moves the two sides apart with no atom relaxed, and the traction is its slope with the opening. r²SCAN relaxed a member in VASP 6.6.1 (a patched build), and any other functional is a single point on its structures, strained to its own lattice but for HSE06 and r²SCAN+rVV10. On the cases calculated so far, the main method missed its check against published measurements, most of them taken from abstracts or at second hand: Griffith's toughness was off by 31% (0.18 MPa√m) at the median of 37 measured planes of brittle crystals, and too low in 25, and the order was right in 92% of the pairs whose measurements differ by over 30%. The plane of lowest toughness was one that is seen to cleave most readily in 36 of 47 crystals."], "members": [{"member": "(1 1 1)", "note": "The narrow slab's relaxation reaches its held middle, whose bonds changed by up to 2.8% and whose forces reach 0.6 eV/Å. So a thicker slab may give a lower work. The narrow slab relaxed without the dipole correction, though its faces' levels differ by 4.4 eV. With it its ions would move a little, and those levels with them. The cut's two faces differ, and charge or a field can pass between them through so thin a slab. The work may then depend on its thickness. The rigid cut has no gap, as is usual for a polar cut, whose work may be much lower with a stepped cut in a larger cell than was searched. ", "r2SCAN": 1.213, "PBEsol": 1.145, "r2SCAN+rVV10": 1.424, "HSE06": 1.123}, {"member": "(1 1 0)", "r2SCAN": 0.935, "PBEsol": 0.865, "r2SCAN+rVV10": 1.161, "HSE06": 0.814}], "agreement": {"margin": 0.03, "all methods": {"on_each_member's_sign": {"agree": 2, "disagree": 0}, "on_each_pair's_order": {"agree": 1, "disagree": 0}}, "PBEsol against r2SCAN": {"on_each_member's_sign": {"agree": 2, "disagree": 0}, "on_each_pair's_order": {"agree": 1, "disagree": 0}, "mean_difference": -0.069, "mean_absolute_difference_as_percent_of_the_mean_size": 6.4, "mean_absolute_difference_in_changes_between_members_as_percent_of_their_mean_size": 0.7}, "r2SCAN+rVV10 against r2SCAN": {"on_each_member's_sign": {"agree": 2, "disagree": 0}, "on_each_pair's_order": {"agree": 1, "disagree": 0}, "mean_difference": 0.218, "mean_absolute_difference_as_percent_of_the_mean_size": 20.3, "mean_absolute_difference_in_changes_between_members_as_percent_of_their_mean_size": 5.4}, "HSE06 against r2SCAN": {"on_each_member's_sign": {"agree": 2, "disagree": 0}, "on_each_pair's_order": {"agree": 1, "disagree": 0}, "mean_difference": -0.106, "mean_absolute_difference_as_percent_of_the_mean_size": 9.8, "mean_absolute_difference_in_changes_between_members_as_percent_of_their_mean_size": 11.2}}}, {"quantity": "the rigid work of separation, in J/m²", "methods_and_checks": ["The work of separation is the energy to part the crystal at a cut, per unit area, and so is the sum of the two new faces' energies. The rigid one moves the two sides apart with no atom relaxed, and the traction is its slope with the opening. r²SCAN relaxed a member in VASP 6.6.1 (a patched build), and any other functional is a single point on its structures, strained to its own lattice but for HSE06 and r²SCAN+rVV10. On the cases calculated so far, the main method missed its check against published measurements, most of them taken from abstracts or at second hand: Griffith's toughness was off by 31% (0.18 MPa√m) at the median of 37 measured planes of brittle crystals, and too low in 25, and the order was right in 92% of the pairs whose measurements differ by over 30%. The plane of lowest toughness was one that is seen to cleave most readily in 36 of 47 crystals."], "members": [{"member": "(1 1 1)", "note": "The narrow slab's relaxation reaches its held middle, whose bonds changed by up to 2.8% and whose forces reach 0.6 eV/Å. So a thicker slab may give a lower work. The narrow slab relaxed without the dipole correction, though its faces' levels differ by 4.4 eV. With it its ions would move a little, and those levels with them. The cut's two faces differ, and charge or a field can pass between them through so thin a slab. The work may then depend on its thickness. The rigid cut has no gap, as is usual for a polar cut, whose work may be much lower with a stepped cut in a larger cell than was searched. ", "r2SCAN": 2.42, "PBEsol": 2.24, "r2SCAN+rVV10": 2.63}, {"member": "(1 1 0)", "r2SCAN": 1.451, "PBEsol": 1.41, "r2SCAN+rVV10": 1.691}], "agreement": {"margin": 0.03, "all methods": {"on_each_member's_sign": {"agree": 2, "disagree": 0}, "on_each_pair's_order": {"agree": 1, "disagree": 0}}, "PBEsol against r2SCAN": {"on_each_member's_sign": {"agree": 2, "disagree": 0}, "on_each_pair's_order": {"agree": 1, "disagree": 0}, "mean_difference": -0.11, "mean_absolute_difference_as_percent_of_the_mean_size": 5.7, "mean_absolute_difference_in_changes_between_members_as_percent_of_their_mean_size": 14.3}, "r2SCAN+rVV10 against r2SCAN": {"on_each_member's_sign": {"agree": 2, "disagree": 0}, "on_each_pair's_order": {"agree": 1, "disagree": 0}, "mean_difference": 0.225, "mean_absolute_difference_as_percent_of_the_mean_size": 11.6, "mean_absolute_difference_in_changes_between_members_as_percent_of_their_mean_size": 3.1}}}, {"quantity": "the peak of the rigid traction, in GPa", "methods_and_checks": ["The work of separation is the energy to part the crystal at a cut, per unit area, and so is the sum of the two new faces' energies. The rigid one moves the two sides apart with no atom relaxed, and the traction is its slope with the opening. r²SCAN relaxed a member in VASP 6.6.1 (a patched build), and any other functional is a single point on its structures, strained to its own lattice but for HSE06 and r²SCAN+rVV10. On the cases calculated so far, the main method missed its check against published measurements, most of them taken from abstracts or at second hand: Griffith's toughness was off by 31% (0.18 MPa√m) at the median of 37 measured planes of brittle crystals, and too low in 25, and the order was right in 92% of the pairs whose measurements differ by over 30%. The plane of lowest toughness was one that is seen to cleave most readily in 36 of 47 crystals."], "members": [{"member": "(1 1 1)", "note": "The narrow slab's relaxation reaches its held middle, whose bonds changed by up to 2.8% and whose forces reach 0.6 eV/Å. So a thicker slab may give a lower work. The narrow slab relaxed without the dipole correction, though its faces' levels differ by 4.4 eV. With it its ions would move a little, and those levels with them. The cut's two faces differ, and charge or a field can pass between them through so thin a slab. The work may then depend on its thickness. The rigid cut has no gap, as is usual for a polar cut, whose work may be much lower with a stepped cut in a larger cell than was searched. ", "r2SCAN": 12.6, "PBEsol": 12.4, "r2SCAN+rVV10": 13.3}, {"member": "(1 1 0)", "r2SCAN": 9.86, "PBEsol": 10.1, "r2SCAN+rVV10": 10.6}], "agreement": {"margin": 0.3, "all methods": {"on_each_member's_sign": {"agree": 2, "disagree": 0}, "on_each_pair's_order": {"agree": 1, "disagree": 0}}, "PBEsol against r2SCAN": {"on_each_member's_sign": {"agree": 2, "disagree": 0}, "on_each_pair's_order": {"agree": 1, "disagree": 0}, "mean_difference": 0.02, "mean_absolute_difference_as_percent_of_the_mean_size": 2.0, "mean_absolute_difference_in_changes_between_members_as_percent_of_their_mean_size": 16.1}, "r2SCAN+rVV10 against r2SCAN": {"on_each_member's_sign": {"agree": 2, "disagree": 0}, "on_each_pair's_order": {"agree": 1, "disagree": 0}, "mean_difference": 0.72, "mean_absolute_difference_as_percent_of_the_mean_size": 6.4, "mean_absolute_difference_in_changes_between_members_as_percent_of_their_mean_size": 1.5}}}, {"quantity": "Griffith's toughness at its least, in MPa√m", "methods_and_checks": ["The work of separation is the energy to part the crystal at a cut, per unit area, and so is the sum of the two new faces' energies. The rigid one moves the two sides apart with no atom relaxed, and the traction is its slope with the opening. r²SCAN relaxed a member in VASP 6.6.1 (a patched build), and any other functional is a single point on its structures, strained to its own lattice but for HSE06 and r²SCAN+rVV10. On the cases calculated so far, the main method missed its check against published measurements, most of them taken from abstracts or at second hand: Griffith's toughness was off by 31% (0.18 MPa√m) at the median of 37 measured planes of brittle crystals, and too low in 25, and the order was right in 92% of the pairs whose measurements differ by over 30%. The plane of lowest toughness was one that is seen to cleave most readily in 36 of 47 crystals."], "members": [{"member": "(1 1 1)", "note": "The narrow slab's relaxation reaches its held middle, whose bonds changed by up to 2.8% and whose forces reach 0.6 eV/Å. So a thicker slab may give a lower work. The narrow slab relaxed without the dipole correction, though its faces' levels differ by 4.4 eV. With it its ions would move a little, and those levels with them. The cut's two faces differ, and charge or a field can pass between them through so thin a slab. The work may then depend on its thickness. The rigid cut has no gap, as is usual for a polar cut, whose work may be much lower with a stepped cut in a larger cell than was searched. ", "r2SCAN": 0.259}, {"member": "(1 1 0)", "r2SCAN": 0.214}]}]}